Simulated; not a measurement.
{"formula": "Ti4AuSi4", "space_group": "C2/m", "property": "plasma frequency and Fermi velocity", "method": {"name": "r²SCAN", "program": "The DFT code and BoltzTraP2 26.3.1", "known_error": "In our tests on 28 metals, its plasma frequencies missed the measured ones by 13% in the median and were mostly too high, most of all in the magnets Fe and FeSn, at 1.7 and 2.6 times the measured."}, "notes": ["BoltzTraP2 interpolated the bands from 404 irreducible k-points. The sums over the Fermi surface are at 300 K, without spin–orbit coupling. The plasma frequency is Drude's, unscreened. All electrons are taken to have one mean free path λ, which isn't calculated. Correlations that make electrons heavier are left out."], "structure": {"cell": {"a": 9.318, "b": 3.703, "c": 8.524, "beta": 111.33}, "sites": [["Ti", "4i", 0.1004, 0, 0.3832], ["Ti", "4i", 0.2444, 0, 0.8345], ["Au", "2a", 0, 0, 0], ["Si", "4i", 0.3757, 0, 0.3911], ["Si", "4i", 0.4558, 0, 0.1626]], "relaxed_in": "r²SCAN", "starting_structure": "a guess, made by putting other elements into a known structure and scaling its cell"}, "values": {"plasma_frequency_eV": 2.76, "rms_fermi_velocity_1e5_m_per_s": 3.1, "resistivity_times_mean_free_path_1e-16_ohm_m2": 21.8, "lowest_plasma_frequency_eV": 2.5, "highest_plasma_frequency_eV": 3.13, "resistivity_times_mean_free_path_along_best_axis_1e-16_ohm_m2": 17.6, "resistivity_times_mean_free_path_along_worst_axis_1e-16_ohm_m2": 25.7}, "ground_state": {"method": "r²SCAN", "program": "dft", "energy_above_hull_meV_per_atom": 47, "magnetic_order": "none"}, "notes_on_the_results": {"notes": ["The plasma frequency is 3.13 eV at 9° from c, 2.60 at 9° from the normal to the bc plane and 2.50 along b, with a root mean square of 2.76. On their own k-mesh, these sums have 0.46 states per eV and atom at the Fermi level.", "The resistivity times λ is 17.6 × 10⁻¹⁶ Ω m² at 8° from c, 23.9 at 8° from the normal to the bc plane and 25.7 along b, with a harmonic mean of 21.8."]}, "run_times": {"this_property": ["r²SCAN single point with band energies, 3 runs (9 atoms, 384 k-points): from 9 s (bands at 181 k-points) to 14 s (bands at 404 k-points) on 16 vCPUs (AMD EPYC), summing to 34 s.", "BoltzTraP2, band interpolation and Boltzmann transport, 2 runs (9 atoms, 6 bands): 4 s (181 irreducible k-points) and 4 s (404 irreducible k-points) on 4 vCPUs (AMD EPYC).", "Together these used 9.6 vCPU-minutes."]}}